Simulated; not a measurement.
{"series": "The size of Ru on a site of Ge in crystals with a gap, at the charge 0", "what_changes": "the host", "about": "These values are gathered from the members' own records, and the series may have further members that aren't given here. A pair of members is compared in the methods that have both. The methods disagree on it if two put it in opposite orders, each by more than any stated margin, and it's otherwise too close to tell if one is within that margin. Signs are counted likewise. A percentage is null where the mean size is within the margin. Agreement between methods doesn't show that they're right.", "quantities": [{"quantity": "the relaxation volume, in Å³", "methods_and_checks": ["Plane-wave PAW DFT, from supercells' stresses, with each method on its own lattice. Against measurements, and as a share of their mean size, HSE06 missed the volumes of 12 dopants in Si, Ge, GaAs and diamond by 20% on average, the pressure shifts of 16 levels in Si, Ge, GaAs and InP by 19%, and the traceless dipoles of 6 defects in Si and diamond by 26%, with every clear sign right. Most of those levels' shifts are largely the band's own. No other host was checked, and so no oxide or nitride."], "members": [{"member": "germanium", "note": "This volume may depend on the supercell."}, {"member": "rutile GeO2", "HSE06": 3.8, "DD-r²SCAN": 4.2, "r²SCAN": 4.3}]}]}